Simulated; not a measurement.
{"reaction": "Hf(N(CH3)2)4 + Al(CH3)3 → Hf(N(CH3)2)3(CH3) + Al(N(CH3)2)(CH3)2", "what": "Exchange of ligands in the gas: N(CH3)2 on Hf changes places with CH3 on the Al of Al(CH3)3.", "about": "One reaction of two uncharged molecules in the gas. The first is a precursor for atomic layer or chemical vapour deposition, a fragment of one or the product of its earlier exchanges, and the other a co-reactant, etchant, by-product or radical that it may meet. Such reactions run where doses overlap, and are only analogues of those on a surface. The reaction was listed by rule, so the same pair may react faster in another way, and its molecules may never have been made. Each is taken as a monomer, though some, such as BH3 and many of Al's, dimerise. Formulas show which atoms are joined, and no multiple bonds.", "method": {"program": "PySCF 2.15.1, in Gaussian basis sets with density fitting. Elements beyond Kr have scalar-relativistic core potentials, and lighter ones no relativity.", "search": "The learned potential OrbMol-v2 searched each molecule's shapes, conformers and spins. It sought the path from random guesses with the bonds half made, and by drawing the free molecules together, and followed each saddle down on both sides. Isomers of one complex are taken to interconvert freely.", "structures": "The lowest few forms of each molecule and the lowest path's saddles were relaxed in ωB97X-D3(BJ), in def2-TZVP with def2-SVP on C and H. So were that path's intermediates, and the reactants' complex and the deepest one where the potential binds them by over 34 kJ/mol, in one whole spin. That functional also gave the harmonic vibrations (by finite differences), the dipoles, the Mayer bond orders and the Hirshfeld charges, whose free atoms are spherical, spin-restricted Hartree–Fock ones.", "energies": "Single points on those structures in def2-TZVPD, with no counterpoise correction. ωB97M-V is the main method, and each molecule has the spin that is lowest in it. Open shells are unrestricted, and so is a singlet saddle, pair's complex or molecule with a partly filled d shell, where ωB97X-D3(BJ) finds that lower. Those states were tested for stability only in that functional, from which the others start. The d⁰ molecules of Cr, Ru and Os were tested too, unless a doubt says otherwise, but are taken as open shells only where all four functionals prefer that by 8 kJ/mol or more, since exact exchange favours it. Other singlet molecules are restricted and untested. r²SCAN has no exact exchange, and usually puts barriers too low. Spin–orbit coupling is left out, but for the levels of free O, OH and halogen atoms, which are from separate first-order PBE0 runs in our DFT code.", "thermal_terms": "Ideal gases at 1 bar, of rigid rotors with unscaled harmonic vibrations, each in one conformer. The entropy of modes under about 100 cm⁻¹ is damped by Grimme's formula. All the methods share these terms.", "rates": "Transition-state theory from the free reactants over each saddle, with Eckart's tunnelling. That is in series with their meeting, as hard spheres 5 Å across, and with the products' parting, by detailed balance with such a meeting (or for a single product, with its falling apart at kT/h). They're forward rates, in the limit of high pressure, with any complex in a steady state. An error of 10 kJ/mol changes one eightfold at 300 °C. The shared entropies' error can be tenfold too, and isn't in the spread."}, "known_errors": ["Against measurements on small molecules, ωB97M-V missed three of our five marks. Its reaction enthalpies are off by 7 kJ/mol on average (8%) in 27 cases with no transition metal, which passed, and by 20 (24%) in 14 with one, which missed. Its 16 rates of abstraction are off threefold on average, which passed. Its 12 other rates are off twentyfold, and their changes between like cases by 106%, which missed. The worst are its only two of transition metals: Ti(NMe2)4 with NH3 is ten million times too slow, for no known reason, and Fe(CO)4 with H2, which changes spin, 20,000 times too fast. Its 20 activation energies are off by 7 kJ/mol (42%), which missed. In that order CCSD(T), which lacks that Ti case, is off by 6%, 16%, elevenfold, eightfold and 21%. Four more cases have no calculated rate. Nearly all the rates are of silanes and germanes, and none is of Mo, W, Ru, Rh or Ir, nor of an exchange between centres, a silylation, an addition to an oxo or a transfer of O.", "In 47 random cases with a rate, most of them small, a separate search from other random starts gave one over ten times higher in 1 (2%), by 300,000 times, and over ten times lower in 2.", "DFT refines only the potential's lowest saddle for a stage, unless that fails. "], "molecules": {"Hf(N(CH3)2)4": {"spin": "singlet", "reacting_bonds": ["Hf–N 2.05 Å, order 1.04"], "charges_e": ["Hf +0.70"], "dipole_D": 0.01, "symmetry_number": 2}, "Al(CH3)3": {"spin": "singlet", "reacting_bonds": ["Al–C 1.96 Å, order 1.05"], "dipole_D": 0.01, "symmetry_number": 6}, "Hf(N(CH3)2)3(CH3)": {"spin": "singlet", "reacting_bonds": ["Hf–C 2.26 Å, order 1.03"], "charges_e": ["Hf +0.68"], "dipole_D": 1.27, "symmetry_number": 3}, "Al(N(CH3)2)(CH3)2": {"spin": "singlet", "reacting_bonds": ["Al–N 1.78 Å, order 1.14"], "charges_e": ["Al +0.57"], "dipole_D": 0.17, "symmetry_number": 2}}, "reaction_enthalpy_at_298_K_kJ_mol": {"ωB97M-V": 2.7, "PW6B95-D3(BJ)": 2.6, "PBE0-D3(BJ)": 6.0, "r²SCAN-D4": 3.0, "range": "3.4 kJ/mol, of values near zero", "signs": "agree"}, "of_which_zero_point_kJ_mol": 4.2, "reaction_entropy_at_298_K_J_mol_K": -6.9, "ωB97M-V_reaction_free_energy_at_1_bar_kJ_mol": {"100 °C": 4.5, "200 °C": 3.8, "300 °C": 3.0, "400 °C": 2.0}, "paths": [{"whole_spin": "singlet", "tries": 88, "path": "The lowest found. A lower one may exist.", "stages": [{"no_saddle_in_DFT": "On the potential the free products can fall together into the reactants' complex with no barrier. ωB97X-D3(BJ) single points at 26 places on that approach, from +8 to -155 kJ/mol over those molecules in their lowest spins, rise by 5 kJ/mol, so there may be a barrier of up to about that, but a search from their top found no saddle of this reaction."}], "lowest_complexes_found": [{"what": "the products' complex", "enthalpy_over_the_free_reactants_at_298_K_kJ_mol": {"ωB97M-V": -166.5, "PW6B95-D3(BJ)": -163.0, "PBE0-D3(BJ)": -155.7, "r²SCAN-D4": -156.1, "range": "10.8 kJ/mol, 7% of their mean size", "signs": "agree"}, "entropy_at_298_K_J_mol_K": -238.1, "parting": ["Hf–N 2.37 Å, order 0.45", "Al–C 4.62 Å, order 0.00"], "forming": ["Hf–C 2.26 Å, order 1.08", "Al–N 1.93 Å, order 0.62"], "other_bonds_between_the_two": ["N–Al 1.94 Å, order 0.56"], "charge_on_the_first_reactants_atoms_e": 0.26}, {"what": "the reactants' complex", "enthalpy_over_the_free_reactants_at_298_K_kJ_mol": {"ωB97M-V": -123.7, "PW6B95-D3(BJ)": -131.6, "PBE0-D3(BJ)": -114.5, "r²SCAN-D4": -116.6, "range": "17.1 kJ/mol, 14% of their mean size", "signs": "agree"}, "entropy_at_298_K_J_mol_K": -237.2, "parting": ["Hf–N 2.31 Å, order 0.51", "Al–C 2.03 Å, order 0.93"], "forming": ["Hf–C 2.76 Å, order 0.23", "Al–N 1.92 Å, order 0.56"], "other_bonds_between_the_two": ["Hf–C 2.86 Å, order 0.16"], "charge_on_the_first_reactants_atoms_e": 0.06}]}], "rates": {"no_saddle": "The methods enter only by the reaction's free energy, so their agreement says nothing of the rate's error.", "°C": [100, 200, 300, 400], "log10_rate_constant_cm3_per_molecule_and_s": {"ωB97M-V": [-10.3, -10.1, -9.9, -9.8], "PW6B95-D3(BJ)": [-10.3, -10.1, -9.9, -9.8], "PBE0-D3(BJ)": [-10.7, -10.4, -10.2, -10.0], "r²SCAN-D4": [-10.3, -10.1, -10.0, -9.9], "range": [0.4, 0.3, 0.3, 0.2]}, "ωB97M-V_log10_chance_per_collision": [-0.8, -0.6, -0.5, -0.4], "ωB97M-V_limited_at_300_°C_by": "the products' parting, so this is only a ceiling, and the need to line up can make the real rate far lower"}, "doubts": ["Some of these results are doubtful; see the notes after them."], "notes_on_the_results": {"doubts": ["A stage of the singlet path has no saddle in DFT, and its rate takes that stage to be no bottleneck.", "At 100 °C and 1 bar a complex's free energy in ωB97M-V is 79 kJ/mol under both the free reactants' and the products'. So once collisions have cooled it the pair can be held there, and the products may come far more slowly than this rate, which counts only free reactants."]}, "run_times": ["search over shapes, conformers and spins, with the learned potential OrbMol-v2, 2 runs (32 to 37 atoms): 169 to 224 s each on 16 vCPUs (AMD EPYC).", "ωB97X-D3(BJ) relaxations and vibrations, and single points in four functionals, in PySCF, 2 runs (32 to 37 atoms): 2,440 to 4,979 s each on 16 vCPUs (Intel Xeon).", "search over shapes, conformers and spins, with the learned potential OrbMol-v2, 2 runs (13 to 18 atoms): 26 to 38 s each on 4 vCPUs (AMD EPYC).", "ωB97X-D3(BJ) relaxations and vibrations, and single points in four functionals, in PySCF (13 atoms): 320 s on 4 vCPUs (AMD EPYC).", "ωB97X-D3(BJ) relaxations and vibrations, and single points in four functionals, in PySCF (18 atoms): 494 s on 8 vCPUs (Intel Xeon).", "search for a reaction's path, with the learned potential OrbMol-v2 (50 atoms): 3,239 s on 16 vCPUs (AMD EPYC).", "ωB97X-D3(BJ) single points along a path, and a saddle search from its top, in PySCF (50 atoms): 52,644 s on 32 vCPUs (AMD EPYC).", "ωB97X-D3(BJ) relaxation of a complex, its vibrations, and single points in four functionals, in PySCF, 2 runs (50 atoms): 10,267 to 20,351 s each on 32 vCPUs (AMD EPYC)."]}